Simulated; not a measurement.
{"material": "P4₃2₁2 SiO₂(001) on P6₃mc GaN(11-20)", "family": "junctions of semiconductors and insulators", "design": {"substrate": "GaN", "film": "SiO2 P4_32_12", "fit": 1}, "method": "One abrupt interface between two stoichiometric slabs in vacuum, at 0 K, with the film strained to the substrate. Indices are on the axes of each space group's standard setting. Each crystal was relaxed beforehand in r²SCAN+rVV10 in VASP. The learned potential PET-MAD ranked its faces and endings, and with D3 chose the arrangement, and but for magnetic metals and some other magnets set the film's thinning and inner displacements and each slab's far face, which DFT holds as they are. r²SCAN+rVV10 in our DFT code (PAW, 480 eV, dipole correction) relaxed up to 6 Å on each side of the interface, and the same atoms of each slab alone, for up to three pairs of endings. The values are those of the pair with the highest work of separation less the cost of its two cuts, which is the potential's less what the bare slabs gain in DFT. That pair's bare film is then compared, by its shape, with a table, made once beforehand, of the substrates that this library's calculations relaxed for the same cut of its face. Here the most like of them lies clearly above the lowest in a cell that tiles this one, of those with no more paired anions. So the film is also started from that lowest slab, strained to fit, and relaxed and run in the same way as the search's. It ends 0.67 J/m² lower, so the work of separation, the film's bare levels and the dipole are that film's. The field that carries the film's band edges to the interface in the joined cell is still fitted with the search's own film. Band edges are those of the unstrained bulk crystals in HSE06, plus any spin–orbit shift, lined up by the atoms' potentials in each slab's middle, and followed to the interface along any field there. The spin–orbit shifts of GaN are from r²SCAN in VASP.", "check_against_measurements": {"summary": "The valence offsets were compared with published measurements on 103 pairs, whatever face was measured, and the conduction offsets on 40, many of them derived from measured gaps. They were 0.91 and 0.93 eV off (root mean square). Half of the valence offsets were within 0.38 eV, but 19 missed by over 1 eV, and the worst by 3.9 eV. Sorted afterwards, those with a face that is said to be made neutral by a partly filled plane, or with a warning of a field, did no better than predicting no change, and those with a gap of over 6 eV were about 1.2 eV off. The work and the dipole are unchecked. About a fifth of the library was added after this comparison: most of its magnets, ordered alloys and semimetals, every crystal of over 24 atoms, and those with Pr, Nd or a noble gas.", "properties": {"valence offset": {"bar": "missed, with a mean error in a change of 0.92 eV, against a bar of 0.35 and 1.76 for predicting no change", "least_change_taken_as_resolved": "0.95 eV"}, "conduction offset": {"bar": "missed, with a mean error in a change of 0.70 eV, against a bar of 0.35 and 1.42 for predicting no change", "least_change_taken_as_resolved": "0.95 eV"}}}, "warnings": ["Only those faces of SiO₂ that have small cells were tried, so it may have one of lower energy.", "This form of SiO₂ is keatite, and not cristobalite.", "Nothing tests how far the two crystals would react in time, or whether this interface could be grown. Other faces, endings or oxygen contents can give very different values."], "caution": "Some of these results are doubtful; see the notes after them.", "substrate": {"formula": "GaN", "space_group": "P6_3mc", "lattice_lengths_A": [3.182, 3.182, 5.183], "face": "(11-20)", "cells_in_the_ending": 1, "outer_planes_before_relaxing": "Ga₂N₂, Ga₂N₂ at 1.6 Å", "on_the_relaxed_bare_face": "each element's outermost atom lies at a depth of 0.0 Å for N and 0.2 Å for Ga", "hse06_gap_eV": 3.2, "r2scan_rvv10_gap_without_spin_orbit_coupling_eV": 2.32, "spin_orbit_coupling_included": true, "bare_ionisation_energy_eV": 6.63, "bare_electron_affinity_eV": 3.43}, "film": {"formula": "SiO2", "space_group": "P4_32_12", "lattice_lengths_A": [7.518, 7.518, 8.595], "face": "(001)", "cells_in_the_ending": 1, "outer_planes_before_relaxing": "O, O at 0.5 Å, O at 0.8 Å, Si₃ at 1.3 Å (the cut goes through a plane of O₂, and leaves it partly filled, with O)", "on_the_relaxed_bare_face": "each element's outermost atom lies at a depth of 0.0 Å for O and 1.1 Å for Si", "note": "The lattice lengths are the unstrained crystal's, and the bare levels the strained film's.", "hse06_gap_eV": 7.59, "r2scan_rvv10_gap_without_spin_orbit_coupling_eV": 6.26, "spin_orbit_coupling_included": false, "bare_ionisation_energy_eV": 9.69, "bare_electron_affinity_eV": 2.1}, "fit": "1 cell of SiO₂(001) on 2 of GaN(11-20), with [100] along [1-101], in 57.1 Å² and 177 atoms; the film is strained by +3.7% and −2.5% in the plane and −0.8% along its normal", "values": {"valence_offset_eV": -2.21, "conduction_offset_eV": 2.18, "work_of_separation_J_per_m2": 1.97, "shortest_distance_across_A": 1.74, "interface_dipole_eV": 0.85, "alignment": "straddling (type I), with the lower conduction edge in GaN and the higher valence edge in GaN"}, "standard_errors": {}, "definitions": {"valence_offset_eV": "The film's valence edge less the substrate's.", "conduction_offset_eV": "The film's conduction edge less the substrate's.", "work_of_separation_J_per_m2": "The energy to part the interface into two relaxed slabs, with the film still strained.", "shortest_distance_across_A": "The shortest distance between an atom of the substrate and one of the film.", "interface_dipole_eV": "How far joining raises the film's levels against the substrate's, from where a common vacuum level puts them."}, "search": ["the learned potential PET-MAD, with D3's dispersion, relaxed 32 placings of 2 pairs of endings, and has a work of separation of 2.57 J/m² for this one, against its own bare slabs", "GaN ends, before relaxing and in one cell of its face, in Ga₂N₂, Ga₂N₂ at 1.6 Å", "SiO₂ ends, before relaxing and in one cell of its face, in O, O at 0.5 Å, O at 0.8 Å, Si₃ at 1.3 Å (the cut goes through a plane of O₂, and leaves it partly filled, with O)", "SiO₂ is chiral, and the search may have laid it in either hand"], "other_endings": ["with SiO₂ ending in O, O at 0.5 Å, O at 0.9 Å, Si₃ at 1.3 Å (the cut goes through a plane of O₂, and leaves it partly filled, with O), the search's own cells rank 0.36 J/m² behind in the same DFT, and that pair was taken no further"], "bonding": "shortest distance across 1.74 Å (Si–N, the film's atom first); contacts within 1.17 times their covalent radii and 0.7 Å of both atoms' shortest: Si–N 3.5 per nm² at 1.74–1.78 Å, O–Ga 3.5 per nm² at 1.86 Å", "structure": {"cell_A": [[5.183, 5.512, 0.0], [-5.183, 5.512, 0.0], [0.0, 0.0, 50.4]], "symbols": "Ga Ga N N Ga Ga N N Ga Ga N N Ga Ga N N Ga Ga N N Ga Ga N N Ga Ga N N Ga Ga N N Ga Ga N N Ga Ga N N Ga Ga N N Ga Ga N N Ga Ga N N Ga Ga N N Ga Ga N N Ga Ga N N Ga Ga N N Ga Ga N N Ga Ga N N Ga Ga N N Ga Ga N N Ga Ga N N Ga Ga N N Ga Ga N N O O O Si Si Si O O O O O O Si Si Si O O O O O O Si Si Si O O O O O O Si Si Si O O O O O O Si Si Si O O O O O O Si Si Si O O O O O O Si Si Si O O O O O O Si Si Si O O O O O O Si Si Si O O O", "substrate_atoms": 96, "positions_from_the_learned_potential_A": [[-0.13, 6.24, 6.94], [2.46, 4.78, 6.94], [-1.93, 6.45, 6.71], [0.66, 4.57, 6.71], [-0.0, 9.17, 8.26], [-2.59, 7.37, 8.26], [3.23, 3.68, 8.3], [0.64, 1.84, 8.3], [-0.01, 6.42, 9.92], [2.59, 4.6, 9.92], [-1.96, 6.44, 9.89], [0.63, 4.58, 9.89], [-0.0, 9.19, 11.48], [-2.59, 7.35, 11.48], [3.23, 3.67, 11.48], [0.64, 1.84, 11.48], [-0.0, 6.43, 13.07], [2.59, 4.59, 13.07], [-1.95, 6.43, 13.07], [0.64, 4.59, 13.07], [-0.0, 9.19, 14.67], [-2.59, 7.35, 14.67], [3.23, 3.67, 14.67], [0.64, 1.84, 14.67], [-0.0, 6.43, 16.26], [2.59, 4.59, 16.26], [-1.95, 6.43, 16.26], [0.64, 4.59, 16.26], [-0.0, 9.19, 17.85], [-2.59, 7.35, 17.85], [3.23, 3.67, 17.85], [0.64, 1.84, 17.85], [0.0, 6.43, 19.42], [2.59, 4.59, 19.45], [-1.95, 6.42, 19.43], [0.64, 4.6, 19.43], [0.0, 9.21, 21.02], [-2.6, 7.36, 20.99], [3.22, 3.68, 21.08], [0.64, 1.86, 20.98], [0.02, 6.46, 22.61], [2.55, 4.63, 22.68], [-1.92, 6.41, 22.59], [0.62, 4.63, 22.6], [0.05, 9.27, 24.13], [-2.68, 7.42, 23.97], [3.23, 3.74, 24.32], [0.68, 1.98, 24.11], [-0.13, 0.73, 6.94], [-2.72, 4.78, 6.94], [3.25, 6.45, 6.71], [0.66, 10.09, 6.71], [-0.0, 3.65, 8.26], [2.59, 7.37, 8.26], [-1.95, 3.68, 8.3], [0.64, 7.35, 8.3], [-0.01, 0.91, 9.92], [-2.6, 4.6, 9.92], [3.22, 6.44, 9.89], [0.63, 10.09, 9.89], [-0.0, 3.67, 11.48], [2.59, 7.35, 11.48], [-1.95, 3.67, 11.48], [0.64, 7.35, 11.48], [-0.0, 0.92, 13.07], [-2.59, 4.59, 13.07], [3.23, 6.43, 13.07], [0.64, 10.11, 13.07], [-0.0, 3.67, 14.67], [2.59, 7.35, 14.67], [-1.95, 3.67, 14.67], [0.64, 7.35, 14.67], [-0.0, 0.92, 16.26], [-2.59, 4.59, 16.26], [3.23, 6.43, 16.26], [0.64, 10.11, 16.26], [-0.0, 3.67, 17.85], [2.59, 7.35, 17.85], [-1.95, 3.67, 17.85], [0.64, 7.35, 17.85], [0.0, 0.92, 19.43], [-2.59, 4.59, 19.44], [3.24, 6.42, 19.43], [0.64, 10.11, 19.42], [0.01, 3.69, 21.03], [2.58, 7.35, 20.98], [-1.95, 3.67, 21.06], [0.64, 7.37, 20.97], [0.03, 1.0, 22.64], [-2.61, 4.61, 22.64], [3.27, 6.42, 22.59], [0.64, 10.2, 22.56], [0.01, 3.73, 24.25], [2.48, 7.49, 23.91], [-1.95, 3.67, 24.34], [0.69, 7.51, 24.0], [1.3, 7.13, 43.69], [1.58, 2.32, 42.42], [-1.04, 5.56, 43.43], [-1.83, 4.52, 42.58], [0.11, 6.73, 42.83], [-2.31, 8.56, 42.07], [-0.85, 8.0, 42.3], [-3.3, 4.89, 42.14], [-1.28, 3.12, 42.14], [0.44, 5.87, 41.43], [2.87, 4.52, 41.43], [-0.1, 0.89, 41.08], [-4.02, 5.48, 40.79], [-1.1, 2.11, 40.84], [1.84, 5.57, 40.68], [2.66, 6.95, 40.46], [0.64, 9.68, 40.01], [-2.85, 6.2, 39.94], [-0.6, 3.09, 39.66], [1.4, 4.86, 39.29], [-1.03, 7.84, 39.13], [0.02, 9.0, 38.7], [-1.9, 6.55, 38.68], [0.08, 4.15, 38.66], [-1.01, 5.27, 38.24], [1.23, 8.31, 37.9], [-0.7, 10.14, 37.81], [-2.81, 6.95, 37.42], [0.56, 3.38, 37.34], [2.9, 6.52, 36.96], [1.84, 7.67, 36.56], [4.13, 5.57, 36.55], [1.24, 2.16, 36.54], [0.18, 1.02, 36.13], [-2.67, 3.38, 35.76], [0.68, 6.96, 35.7], [3.8, 4.61, 35.3], [1.86, 2.79, 35.2], [-1.08, 5.26, 34.84], [-2.11, 4.09, 34.43], [-0.2, 6.54, 34.42], [3.08, 3.48, 34.4], [-1.08, 7.82, 33.98], [-3.33, 4.78, 33.64], [-1.4, 2.94, 33.55], [0.71, 6.14, 33.16], [2.53, 4.2, 33.08], [0.19, 1.05, 32.69], [-3.94, 5.42, 32.3], [-1.05, 2.0, 32.28], [1.85, 5.42, 32.27], [2.91, 6.55, 31.87], [0.57, 9.71, 31.5], [-2.78, 6.12, 31.43], [-0.72, 2.96, 31.03], [1.22, 4.78, 30.94], [-1.02, 7.83, 30.58], [0.02, 9.0, 30.16], [-1.94, 6.58, 30.14], [-0.03, 4.13, 30.16], [-1.07, 5.29, 29.74], [1.22, 8.39, 29.24], [-0.72, 10.19, 29.38], [-2.88, 7.03, 28.91], [0.47, 3.45, 28.81], [2.69, 6.31, 28.46], [1.6, 7.41, 28.01], [4.05, 5.54, 28.09], [1.12, 2.2, 28.03], [0.01, 1.09, 27.68], [2.28, 8.18, 26.75], [0.23, 6.66, 27.59], [3.8, 4.46, 26.9], [1.7, 2.91, 26.69], [-1.88, 5.06, 26.78], [-2.77, 4.06, 25.88], [-0.6, 5.99, 26.37], [3.1, 3.35, 26.02], [-1.43, 7.32, 25.77], [-4.21, 4.62, 25.49], [0.35, 5.1, 25.45]], "relaxed_positions_A": [[-0.13, 6.24, 6.94], [2.46, 4.78, 6.94], [-1.93, 6.45, 6.71], [0.66, 4.57, 6.71], [-0.0, 9.17, 8.26], [-2.59, 7.37, 8.26], [3.23, 3.68, 8.3], [0.64, 1.84, 8.3], [-0.01, 6.42, 9.92], [2.59, 4.6, 9.92], [-1.96, 6.44, 9.89], [0.63, 4.58, 9.89], [-0.0, 9.19, 11.48], [-2.59, 7.35, 11.48], [3.23, 3.67, 11.48], [0.64, 1.84, 11.48], [-0.0, 6.43, 13.07], [2.59, 4.59, 13.07], [-1.95, 6.43, 13.07], [0.64, 4.59, 13.07], [-0.0, 9.19, 14.67], [-2.59, 7.35, 14.67], [3.23, 3.67, 14.67], [0.64, 1.84, 14.67], [-0.0, 6.43, 16.26], [2.59, 4.59, 16.26], [-1.95, 6.43, 16.26], [0.64, 4.59, 16.26], [-0.0, 9.19, 17.85], [-2.59, 7.35, 17.85], [3.23, 3.67, 17.85], [0.64, 1.84, 17.85], [-0.0, 6.43, 19.42], [2.59, 4.59, 19.45], [-1.95, 6.43, 19.43], [0.64, 4.6, 19.43], [0.0, 9.21, 21.02], [-2.6, 7.36, 20.99], [3.22, 3.69, 21.09], [0.64, 1.86, 20.98], [0.02, 6.46, 22.61], [2.55, 4.63, 22.68], [-1.92, 6.41, 22.59], [0.62, 4.63, 22.6], [0.05, 9.26, 24.14], [-2.69, 7.41, 23.97], [3.23, 3.73, 24.32], [0.67, 1.99, 24.11], [-0.13, 0.73, 6.94], [-2.72, 4.78, 6.94], [3.25, 6.45, 6.71], [0.66, 10.09, 6.71], [-0.0, 3.65, 8.26], [2.59, 7.37, 8.26], [-1.95, 3.68, 8.3], [0.64, 7.35, 8.3], [-0.01, 0.91, 9.92], [-2.6, 4.6, 9.92], [3.22, 6.44, 9.89], [0.63, 10.09, 9.89], [-0.0, 3.67, 11.48], [2.59, 7.35, 11.48], [-1.95, 3.67, 11.48], [0.64, 7.35, 11.48], [-0.0, 0.92, 13.07], [-2.59, 4.59, 13.07], [3.23, 6.43, 13.07], [0.64, 10.11, 13.07], [-0.0, 3.67, 14.67], [2.59, 7.35, 14.67], [-1.95, 3.67, 14.67], [0.64, 7.35, 14.67], [-0.0, 0.92, 16.26], [-2.59, 4.59, 16.26], [3.23, 6.43, 16.26], [0.64, 10.11, 16.26], [-0.0, 3.67, 17.85], [2.59, 7.35, 17.85], [-1.95, 3.67, 17.85], [0.64, 7.35, 17.85], [0.0, 0.92, 19.43], [-2.59, 4.59, 19.45], [3.23, 6.42, 19.43], [0.64, 10.11, 19.43], [0.01, 3.69, 21.03], [2.58, 7.36, 20.99], [-1.95, 3.68, 21.07], [0.64, 7.37, 20.97], [0.03, 1.0, 22.64], [-2.61, 4.61, 22.65], [3.27, 6.43, 22.6], [0.64, 10.2, 22.56], [0.01, 3.74, 24.25], [2.48, 7.47, 23.93], [-1.95, 3.67, 24.34], [0.69, 7.51, 23.99], [1.31, 7.13, 43.69], [1.58, 2.32, 42.43], [-1.03, 5.56, 43.43], [-1.83, 4.52, 42.58], [0.11, 6.73, 42.83], [-2.31, 8.56, 42.08], [-0.85, 8.0, 42.3], [-3.29, 4.88, 42.14], [-1.28, 3.11, 42.14], [0.44, 5.86, 41.43], [2.87, 4.52, 41.43], [-0.1, 0.89, 41.08], [-4.02, 5.47, 40.79], [-1.1, 2.11, 40.84], [1.84, 5.56, 40.68], [2.66, 6.94, 40.46], [0.64, 9.68, 40.01], [-2.84, 6.2, 39.95], [-0.6, 3.08, 39.66], [1.4, 4.85, 39.29], [-1.02, 7.84, 39.13], [0.02, 9.0, 38.7], [-1.9, 6.55, 38.68], [0.09, 4.15, 38.66], [-1.01, 5.27, 38.24], [1.24, 8.31, 37.91], [-0.7, 10.14, 37.81], [-2.8, 6.95, 37.42], [0.56, 3.37, 37.34], [2.9, 6.52, 36.96], [1.84, 7.67, 36.57], [4.14, 5.57, 36.55], [1.24, 2.15, 36.54], [0.18, 1.01, 36.13], [-2.66, 3.37, 35.76], [0.68, 6.96, 35.7], [3.8, 4.61, 35.3], [1.86, 2.78, 35.2], [-1.08, 5.25, 34.84], [-2.11, 4.09, 34.43], [-0.2, 6.54, 34.42], [3.08, 3.47, 34.4], [-1.08, 7.82, 33.98], [-3.33, 4.77, 33.64], [-1.39, 2.94, 33.55], [0.71, 6.13, 33.16], [2.53, 4.19, 33.08], [0.19, 1.05, 32.69], [-3.93, 5.41, 32.3], [-1.05, 2.0, 32.29], [1.85, 5.41, 32.28], [2.91, 6.55, 31.87], [0.57, 9.7, 31.5], [-2.77, 6.12, 31.43], [-0.71, 2.96, 31.04], [1.23, 4.78, 30.94], [-1.01, 7.83, 30.58], [0.03, 8.99, 30.16], [-1.93, 6.57, 30.14], [-0.03, 4.13, 30.16], [-1.07, 5.28, 29.74], [1.23, 8.39, 29.25], [-0.72, 10.18, 29.38], [-2.88, 7.02, 28.91], [0.48, 3.44, 28.81], [2.69, 6.31, 28.47], [1.61, 7.41, 28.01], [4.05, 5.53, 28.09], [1.13, 2.19, 28.03], [0.01, 1.08, 27.68], [2.27, 8.19, 26.76], [0.23, 6.66, 27.6], [3.8, 4.46, 26.9], [1.71, 2.89, 26.69], [-1.87, 5.06, 26.79], [-2.77, 4.06, 25.88], [-0.59, 5.99, 26.38], [3.1, 3.34, 26.01], [-1.41, 7.33, 25.79], [-4.21, 4.62, 25.5], [0.36, 5.1, 25.46]], "largest_force_eV_per_A": 0.055}, "notes_on_the_results": {"warnings": ["SiO₂'s bare levels, and so the dipole, are those of its partly filled plane, and may be far from a real surface's. So may the line-up, where the crystals hardly bond.", "The joined cell has rearranged, moving an atom of O in SiO₂ by 1.4 Å, and another search could end elsewhere.", "Alone, the slab of SiO₂ has rearranged, moving an atom of O by 2.6 Å. Its bare levels are that slab's, and the work is measured against it.", "The joined cell is the search's own, and wasn't started again from the lower bare film, so it may not be the lowest. A lower one would have a higher work, and could have another line-up and dipole.", "The comparison with measurements had each search's own bare slabs and joined cell, so it doesn't test a work that is found this way."]}, "run_times": ["structure search with the learned potential PET-MAD and D3 (177 atoms): 637 s on 16 vCPUs (AMD EPYC).", "r²SCAN+rVV10 potentials and edges of a bulk crystal in our DFT code, 2 runs (4 to 36 atoms): 6 to 17 s each on 16 vCPUs (Intel Xeon).", "HSE06 band edges of a bulk crystal in our DFT code (4 atoms): 9 s on 16 vCPUs (Intel Xeon).", "HSE06 band edges of a bulk crystal in our DFT code (36 atoms): 9 s on 60 vCPUs (AMD EPYC).", "r²SCAN+rVV10 relaxation of a slab in our DFT code, 5 runs (81 to 177 atoms): 57 to 340 s each on 16 vCPUs (AMD EPYC, Intel Xeon).", "r²SCAN+rVV10 single point of a slab in our DFT code, 5 runs (81 to 177 atoms): 37 to 268 s each on 16 vCPUs (AMD EPYC, Intel Xeon).", "r²SCAN+rVV10 relaxation of the film that starts from the table's slab in our DFT code (81 atoms): 175 s on 16 vCPUs (Intel Xeon).", "r²SCAN+rVV10 single point of the film that starts from the table's slab in our DFT code (81 atoms): 41 s on 16 vCPUs (Intel Xeon).", "HSE06 band edges of GaN, at listed points and over the zone, in our DFT code (4 atoms): 8 s on 16 vCPUs (AMD EPYC).", "HSE06 band edges of SiO₂, at listed points and over the zone, in our DFT code (36 atoms): 16 s on 16 vCPUs (AMD EPYC)."]}